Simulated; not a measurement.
{"formula": "La(NO3)3", "space_group": "P2_1/c", "property": "orbital make-up of the electronic states", "method": {"name": "r²SCAN+rVV10, with Löwdin's projections of the states", "program": "our DFT code", "known_error": "In our tests on 61 crystals, our DFT code and VASP agreed within 0.05 eV on a centre and 1 point on a share nine times in ten, but another choice of orbitals often changes a share by 10 to 60% of itself, and typically moves a centre by 0.1 eV, or by 0.3 for an early metal's d and 0.7 for a metal's p."}, "notes": ["Our DFT code projects the states on free atoms' orbitals, made orthogonal by Löwdin's method, and our own script averages over energy, so counts and shares are approximate.", "A shell's centre is the mean energy of the middle 80% of its filled states, over all its element's atoms, and its marks are the means around their 10% and 90% points. Its count includes its share of the bonds, so a formally empty shell has one too.", "What a shell has below the lowest energy that is counted, as in the 2s bands of N, O and F, is left out, so its count can be short.", "Energies are from the valence-band top, and states are counted down to −12 eV. A shell may have gaps between its marks, so its centre is a mean and needn't be a level. Weight in a distant band can pull a mark far out, and the centre too.", "The shares of the highest filled and the lowest empty state are means over any states that are degenerate with them. Those within 0.3 eV can differ, since a flatter band nearby can outweigh that state.", "The rest of the states lies in shells that aren't named, such as most elements' outer s, or in no orbital, as between the atoms. Most metals' empty p shells aren't projected on, so their neighbours' counts and shares take in part of that weight.", "The d shell of La is wide enough to take in part of the neighbours' states, so its weight in the filled states can be too high.", "The f shell of La is empty in the free atom, so its count is mixed in from other states, and its weight in the filled states depends much on the projection.", "r²SCAN puts the empty f levels of La too low, so their share of the lowest empty states can be too high.", "The remaining notes are on the crystal's structure and ground state.", "The gap in r²SCAN+rVV10 is typically 20 to 30% too narrow, by our tests."], "values": {"filled_shells": {"La 5d": {"electrons_per_atom": 1.1, "centre_eV": -4.04, "lower_mark_eV": -8.9, "upper_mark_eV": -0.6}, "La 4f": {"electrons_per_atom": 0.2, "centre_eV": -2.1, "lower_mark_eV": -7.5, "upper_mark_eV": -0.1}, "N 2p": {"electrons_per_atom": 1.8, "centre_eV": -7.51, "lower_mark_eV": -7.9, "upper_mark_eV": -7.0}, "O 2p": {"electrons_per_atom": 4.4, "centre_eV": -2.9, "lower_mark_eV": -7.9, "upper_mark_eV": -0.5}}, "shares_within_0.3_eV_of_the_valence_band_top_percent": {"O 2p": 95, "La 5d": 2, "La 4f": 1, "the rest": 1}, "shares_within_0.3_eV_of_the_conduction_band_bottom_percent": {"O 2p": 46, "N 2p": 36, "La 4f": 8, "La 5d": 7, "the rest": 3}, "shares_of_the_highest_filled_state_percent": {"O 2p": 96, "La 5d": 1, "La 4f": 1, "the rest": 2}, "shares_of_the_lowest_empty_state_percent": {"O 2p": 45, "N 2p": 37, "La 5d": 10, "La 4f": 5, "the rest": 3}}, "structure": {"cell": {"a": 10.994, "b": 6.404, "c": 10.081, "beta": 93.79}, "sites": [["La", "4e", 0.2396, 0.1698, 0.2095], ["N", "4e", -0.0017, 0.12, 0.6617], ["N", "4e", 0.2943, 0.7178, 0.1904], ["N", "4e", 0.3869, 0.2105, 0.9672], ["O", "4e", 0.0406, 0.2319, 0.5739], ["O", "4e", 0.0641, 0.083, 0.7666], ["O", "4e", 0.1063, 0.5479, 0.8539], ["O", "4e", 0.2247, 0.6949, 0.6034], ["O", "4e", 0.2689, 0.2134, 0.9555], ["O", "4e", 0.3173, 0.5281, 0.1822], ["O", "4e", 0.3412, 0.6763, 0.7845], ["O", "4e", 0.4363, 0.1545, 0.0751], ["O", "4e", 0.4427, 0.2345, 0.3713]], "relaxed_in": "r²SCAN+rVV10", "starting_structure": "a guess, made by putting other elements into another crystal's structure, and relaxing or resizing it with learned potentials"}, "ground_state": {"method": "r²SCAN+rVV10", "program": "our DFT code", "energy_above_hull_meV_per_atom": 0, "magnetic_order": "none"}, "run_times": {"this_property": ["Our DFT code, r²SCAN+rVV10 single point with density of states (52 atoms, 36 k-points, 270-point k-mesh for the density of states): 2.1 min on 16 vCPUs (AMD EPYC)."]}}